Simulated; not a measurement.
{"series": "Adsorption of SiCl4 on H-ended (100) faces, beyond DFT", "what_changes": "the semiconductor", "about": "These values are gathered from the members' own records, and the series may have further members that aren't given here. A pair of members is compared in the methods that have both. The methods disagree on it if two put it in opposite orders, each by more than any stated margin, and it's otherwise too close to tell if one is within that margin. Signs are counted likewise. A percentage is null where the mean size is within the margin. Agreement between methods doesn't show that they're right.", "quantities": [{"quantity": "adsorption energy, in eV", "methods_and_checks": ["Plane-wave PAW DFT, with one adsorbate in a periodic slab's cell. A learned potential proposed the poses, r²SCAN+rVV10 relaxed the best, and the other functionals took its lowest structure, which they relaxed again on metals and left as it was elsewhere, so another form may be lower in them. Each value is for the lowest structure found in which the adsorbate stays whole, counted from the clean slab and the free adsorbate, and is negative for binding. A member that reacted in every start, or in effect in its lowest structure, is missing. Reactions weren't searched for and no barrier was calculated, so a member with no remark on a lower product may be only metastable too. Members can also differ in their cell, as each one's coverage shows, and unlike surfaces in their slab's thickness and in how fully they're ended. The methods beyond DFT are single points on r²SCAN+rVV10's structures. The RPA takes the whole slab and PBEsol's orbitals, and rSE adds renormalised single excitations. A CCSD(T)-corrected value is RPA+rSE's on the slab, or failing that r²SCAN+rVV10's, plus CCSD(T)'s difference from it on a capped cluster."], "members": [{"member": "diamond(100)-(2×1), with one H on each dimer atom", "note": "1.0 per nm²; no bond to the surface; in r²SCAN+rVV10 its class is unchecked against measurements; in CCSD(T) its class is unchecked against measurements; a value beyond DFT has a doubt", "CCSD(T)-corrected": -0.32, "RPA+rSE": -0.33, "RPA": -0.27, "r²SCAN+rVV10": -0.35, "rev-vdW-DF2": -0.3, "RPBE-D3": -0.33, "HSE06-D3": -0.41, "ωB97M-V": -0.42}, {"member": "Si(100)-(2×1), with one H on each dimer atom", "note": "0.8 per nm²; no bond to the surface; in r²SCAN+rVV10 its class is unchecked against measurements; in CCSD(T) its class is unchecked against measurements", "CCSD(T)-corrected": -0.32, "RPA+rSE": -0.32, "RPA": -0.25, "r²SCAN+rVV10": -0.3, "rev-vdW-DF2": -0.3, "RPBE-D3": -0.29, "HSE06-D3": -0.46, "ωB97M-V": -0.4}, {"member": "Si₀.₅Ge₀.₅(100)-(2×1), with one H on each dimer atom", "note": "0.8 per nm²; no bond to the surface; in r²SCAN+rVV10 its class is unchecked against measurements; in RPA+rSE its class is unchecked against measurements", "RPA+rSE": -0.35, "RPA": -0.28, "r²SCAN+rVV10": -0.32, "rev-vdW-DF2": -0.3, "RPBE-D3": -0.31, "HSE06-D3": -0.49, "ωB97M-V": -0.43}, {"member": "Ge(100)-(2×1), with one H on each dimer atom", "note": "0.8 per nm²; no bond to the surface; in r²SCAN+rVV10 its class is unchecked against measurements; in RPA+rSE its class is unchecked against measurements", "RPA+rSE": -0.37, "RPA": -0.3, "r²SCAN+rVV10": -0.34, "rev-vdW-DF2": -0.29, "RPBE-D3": -0.32, "HSE06-D3": -0.5, "ωB97M-V": -0.44}], "agreement": {"margin": 0.05, "all methods": {"on_each_member's_sign": {"agree": 4, "disagree": 0}, "on_each_pair's_order": {"agree": 0, "disagree": 0, "too_close_to_tell": 6}}, "RPA against RPA+rSE": {"on_each_member's_sign": {"agree": 4, "disagree": 0}, "on_each_pair's_order": {"agree": 0, "disagree": 0, "too_close_to_tell": 6}, "mean_difference": 0.0675, "mean_absolute_difference_as_percent_of_the_mean_size": 19.7, "mean_absolute_difference_in_changes_between_members_as_percent_of_their_mean_size": null}, "r²SCAN+rVV10 against RPA+rSE": {"on_each_member's_sign": {"agree": 4, "disagree": 0}, "on_each_pair's_order": {"agree": 0, "disagree": 0, "too_close_to_tell": 6}, "mean_difference": 0.015, "mean_absolute_difference_as_percent_of_the_mean_size": 7.3, "mean_absolute_difference_in_changes_between_members_as_percent_of_their_mean_size": null}, "rev-vdW-DF2 against RPA+rSE": {"on_each_member's_sign": {"agree": 4, "disagree": 0}, "on_each_pair's_order": {"agree": 0, "disagree": 0, "too_close_to_tell": 6}, "mean_difference": 0.045, "mean_absolute_difference_as_percent_of_the_mean_size": 13.1, "mean_absolute_difference_in_changes_between_members_as_percent_of_their_mean_size": null}, "RPBE-D3 against RPA+rSE": {"on_each_member's_sign": {"agree": 4, "disagree": 0}, "on_each_pair's_order": {"agree": 0, "disagree": 0, "too_close_to_tell": 6}, "mean_difference": 0.03, "mean_absolute_difference_as_percent_of_the_mean_size": 8.8, "mean_absolute_difference_in_changes_between_members_as_percent_of_their_mean_size": null}, "HSE06-D3 against RPA+rSE": {"on_each_member's_sign": {"agree": 4, "disagree": 0}, "on_each_pair's_order": {"agree": 0, "disagree": 0, "too_close_to_tell": 6}, "mean_difference": -0.122, "mean_absolute_difference_as_percent_of_the_mean_size": 35.8, "mean_absolute_difference_in_changes_between_members_as_percent_of_their_mean_size": null}, "ωB97M-V against RPA+rSE": {"on_each_member's_sign": {"agree": 4, "disagree": 0}, "on_each_pair's_order": {"agree": 0, "disagree": 0, "too_close_to_tell": 6}, "mean_difference": -0.08, "mean_absolute_difference_as_percent_of_the_mean_size": 23.4, "mean_absolute_difference_in_changes_between_members_as_percent_of_their_mean_size": null}, "CCSD(T)-corrected against RPA+rSE": {"on_each_member's_sign": {"agree": 2, "disagree": 0}, "on_each_pair's_order": {"agree": 0, "disagree": 0, "too_close_to_tell": 1}, "mean_difference": 0.005, "mean_absolute_difference_as_percent_of_the_mean_size": 1.5, "mean_absolute_difference_in_changes_between_members_as_percent_of_their_mean_size": null}}}]}